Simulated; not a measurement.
{"property": "segregation of a dopant, solute or vacancy to a planar fault", "host": "Ru", "host_structure": "hcp", "fault": "coherent twin boundary on (1 0 -1 1)", "guest": "Pt on a site of Ru", "series": ["Guests on sites of Ru at the coherent twin boundary on (1 0 -1 1) in hcp Ru"], "definition": "A segregation energy is that of the cell with the guest at a site, less that with it at the reference, 8.4 Å from the fault's middle. A negative one means that the fault binds the guest. The crystal is mirrored across the boundary.", "method": "r²SCAN, with plane waves and PAW, in a fixed periodic cell of 252 sites, in which the faults lie 19 Å apart and the guest 9.7 Å from its images. The learned potential PET-MAD, which knows no charge, relaxed 15 starts, with the guest or its neighbours pushed off each site. r²SCAN relaxed every atom, from each ideal site, keeping each start's symmetry. The plane waves faded out smoothly about a cutoff of 570 eV, with Gaussian smearing of 0.2 eV, and energies are taken to zero width. It was relaxed on 4×3×1 k-points, and its energy is on 7×6×1 (generalised). The DFT code's search for lower electronic states ran on each final structure, on the coarser mesh, and included magnetic ones. PBEsol and RPBE repeated the main sites as single points on r²SCAN's structures, at 360 and 360 eV. The structures were scaled by 0.996 for PBEsol and 1.011 for RPBE, which brings the pure host to that functional's own volume. There is no spin–orbit coupling, and no vibration or temperature. Neighbours are listed out to 3.22 Å, or to 1.22 times the nearest one's distance if that is more.", "known_errors": "These segregation energies haven't been checked against measurements. Wider or longer cells, or denser k-meshes, moved the energies of ten substitutional solutes in nonmagnetic elemental metals by 0.005 eV (5%) on average, and at most by 0.02. Larger cells weren't tried in compounds. A search with three times the starts and no symmetry changed one of 13 cases drawn at random, none of them an interstitial, by over 0.01 eV. That was Ni in TiN, by 0.06, which can leave its site in several directions. A metal's expansion is an estimate, corrected by the finer mesh's stress and a guessed stiffness, and can differ by 0.05 Å from its relaxed structure's.", "doubts": ["Some of these results are doubtful; see the notes after them."], "segregation_energy_on_the_tighter_site_in_the_fault's_middle_plane_eV": {"r2SCAN": -0.007, "PBEsol": -0.017, "RPBE": -0.014}, "agreement": "A method is within 0.01 of zero, so the sign is unsure. They span 0.01, or 79% of their mean size.", "lowest_site_near_the_fault": {"height_ang": -1.89, "segregation_energy_eV": {"r2SCAN": -0.054, "PBEsol": -0.047, "RPBE": -0.05}}, "sites": [{"height_ang": 0.0, "segregation_energy_eV": {"r2SCAN": -0.007, "PBEsol": -0.017, "RPBE": -0.014}, "r2SCAN": {"without_the_guest": {"neighbours_ang": "2 Ru at 2.526, 4 Ru at 2.610, 2 Ru at 2.617, 1 Ru at 2.623, 2 Ru at 2.704", "bader_charge_e": 0.0}, "neighbours_ang": "2 Ru at 2.577, 4 Ru at 2.640, 1 Ru at 2.647, 2 Ru at 2.658, 2 Ru at 2.707", "move_off_the_site_ang": 0.0, "bader_charge_e": -0.58, "segregation_on_the_coarser_mesh_eV": -0.002}}, {"height_ang": 0.0, "segregation_energy_eV": {"r2SCAN": -0.049, "PBEsol": -0.042, "RPBE": -0.048}, "r2SCAN": {"without_the_guest": {"neighbours_ang": "2 Ru at 2.617, 1 Ru at 2.623, 2 Ru at 2.704, 4 Ru at 2.726, 4 Ru at 2.886", "bader_charge_e": 0.0}, "neighbours_ang": "3 Ru at 2.638, 2 Ru at 2.734, 4 Ru at 2.757, 4 Ru at 2.900", "move_off_the_site_ang": 0.0, "bader_charge_e": -0.56, "segregation_on_the_coarser_mesh_eV": -0.053}}, {"height_ang": -1.89, "segregation_energy_eV": {"r2SCAN": -0.054, "PBEsol": -0.047, "RPBE": -0.05}, "r2SCAN": {"without_the_guest": {"neighbours_ang": "3 Ru at 2.609, 1 Ru at 2.675, 2 Ru at 2.685, 2 Ru at 2.704, 2 Ru at 2.716, 2 Ru at 2.726", "bader_charge_e": -0.01}, "neighbours_ang": "3 Ru at 2.636, 1 Ru at 2.705, 6 Ru at 2.724, 2 Ru at 2.766", "move_off_the_site_ang": 0.02, "bader_charge_e": -0.58, "segregation_on_the_coarser_mesh_eV": -0.055}}, {"height_ang": -8.07, "segregation_energy_eV": {"r2SCAN": -0.016}, "r2SCAN": {"without_the_guest": {"neighbours_ang": "6 Ru at 2.642, 6 Ru at 2.705", "bader_charge_e": 0.0}, "neighbours_ang": "6 Ru at 2.673, 6 Ru at 2.724", "move_off_the_site_ang": 0.0, "bader_charge_e": -0.57, "segregation_on_the_coarser_mesh_eV": -0.014}}, {"height_ang": -8.41, "role": "the reference", "stands_at_eV": 0.0, "r2SCAN": {"without_the_guest": {"neighbours_ang": "6 Ru at 2.643, 4 Ru at 2.702, 2 Ru at 2.705", "bader_charge_e": 0.0}, "neighbours_ang": "5 Ru at 2.673, 1 Ru at 2.677, 6 Ru at 2.723", "move_off_the_site_ang": 0.0, "bader_charge_e": -0.57}}], "relaxation_volume_at_the_reference_from_the_cell's_pressure_r2SCAN_ang3": 1.6, "clean_fault_r2SCAN": {"energy_mJ_per_m2": 589, "expansion_along_the_normal_ang": 0.06, "volume_for_each_site_ang3": 13.55}, "perfect_crystal_r2SCAN": {"space_group": "P6_3/mmc (194)", "unstrained_cell_to_which_the_indices_refer": {"a_ang": 2.704, "b_ang": 2.704, "c_ang": 4.263, "alpha": 90.0, "beta": 90.0, "gamma": 120.0}, "bulk_modulus_at_fixed_shape_and_sites_GPa": 338}, "structures_r2SCAN": {"about": "The atoms are those nearest the guest, in Å from it, with z along the fault's normal.", "cell_ang": [[0.0, -9.727, 0.0], [9.465, 4.864, 0.0], [0.0, 0.0, 37.078]], "at_a_height_of_0.0_ang": ["Pt 0.000 0.000 0.000", "Ru 0.000 -1.115 -2.323", "Ru 0.000 -1.115 2.323", "Ru 1.365 1.202 -1.913", "Ru 1.365 1.202 1.913", "Ru -1.365 1.202 -1.913", "Ru -1.365 1.202 1.913", "Ru 0.000 2.647 0.000", "Ru 1.364 -2.281 0.000", "Ru -1.364 -2.281 0.000", "Ru 2.707 -0.004 0.000", "Ru -2.707 -0.004 0.000", "Ru 2.703 -1.097 -2.283", "Ru 2.703 -1.097 2.283", "Ru -2.703 -1.097 -2.283", "Ru -2.703 -1.097 2.283", "Ru -2.708 2.623 0.000", "Ru 2.708 2.623 0.000", "Ru 0.000 -3.671 -1.886", "Ru 0.000 -3.671 1.886", "Ru 1.354 0.032 -4.304", "Ru 1.354 0.032 4.304", "Ru -1.354 0.032 -4.304", "Ru -1.354 0.032 4.304", "Ru 0.000 2.282 -3.982", "Ru 0.000 2.282 3.982", "Ru -1.353 3.774 -2.281", "Ru -1.353 3.774 2.281", "Ru 1.353 3.774 -2.281", "Ru 1.353 3.774 2.281"], "at_the_reference": ["Pt 0.000 0.000 0.000", "Ru 0.000 -2.649 0.338", "Ru 1.363 2.273 0.349", "Ru -1.363 2.273 0.349", "Ru -1.363 -1.513 -1.733", "Ru 1.363 -1.513 -1.733", "Ru 0.000 1.138 2.423", "Ru -1.359 -1.130 2.069", "Ru 1.359 -1.130 2.069", "Ru 2.722 0.002 -0.002", "Ru -2.722 0.002 -0.002", "Ru 1.364 1.132 -2.070", "Ru -1.364 1.132 -2.070", "Ru -2.706 -2.622 0.343", "Ru 2.706 -2.622 0.343", "Ru 0.000 3.372 -1.717", "Ru 0.000 -0.370 -3.767", "Ru 2.706 1.121 2.399", "Ru -2.706 1.121 2.399", "Ru 0.000 -3.741 -2.058", "Ru 0.000 3.744 2.054", "Ru 1.353 -0.008 4.443", "Ru -1.353 -0.008 4.443", "Ru -1.353 -3.747 2.398", "Ru 1.353 -3.747 2.398", "Ru 4.059 2.247 0.342", "Ru -4.058 -1.493 -1.717", "Ru -4.059 2.247 0.342", "Ru 4.058 -1.493 -1.717", "Ru -2.707 -0.368 -3.767"]}, "notes_on_the_results": {"doubts": ["The two farthest sites differ by 0.016 eV, or 30% of the largest energy near the fault, so the reference is that uncertain."]}, "run_times": ["r²SCAN relaxation of the perfect crystal, in the DFT code (2 atoms): 19 s on 8 vCPUs (AMD EPYC).", "a search of a boundary's structures on the learned potential PET-MAD (36 atoms): 39 s on 16 vCPUs (Intel Xeon).", "r²SCAN relaxation of a fault, with single points of it and of the perfect crystal, in the DFT code (36 atoms): 875 s on 16 vCPUs (AMD EPYC).", "a search of a guest's sites and forms on the learned potential PET-MAD (252 atoms): 84 s on 16 vCPUs (AMD EPYC).", "r²SCAN runs of the wide cell without a guest, in the DFT code, 2 runs (252 atoms): 1,231 to 3,319 s each on 16 vCPUs (AMD EPYC 9755, Intel Xeon).", "r²SCAN relaxation and single point of a guest at one site, in the DFT code, 5 runs (252 atoms): 3,761 to 8,255 s each on 32 vCPUs (AMD EPYC, Intel Xeon).", "PBEsol search for the perfect crystal's volume, in the DFT code (2 atoms): 7 s on 8 vCPUs (AMD EPYC).", "PBEsol single points on r²SCAN's structures, in the DFT code, 4 runs (252 atoms): 45 to 71 s each on one H100.", "RPBE search for the perfect crystal's volume, in the DFT code (2 atoms): 9 s on 8 vCPUs (AMD EPYC).", "RPBE single points on r²SCAN's structures, in the DFT code, 4 runs (252 atoms): 47 to 50 s each on one H100."]}